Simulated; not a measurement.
{"series": "Wet etching by F⁻, with 3 further water molecules: Si–OSiH₃, with OSiH₃ or H on the centre", "what_changes": "the number of H groups on the centre", "about": "These values are gathered from the members' own records, and the series may have further members that aren't given here. A pair of members is compared in the methods that have both. The methods disagree on it if two put it in opposite orders, each by more than any stated margin, and it's otherwise too close to tell if one is within that margin. Signs are counted likewise. A percentage is null where the mean size is within the margin. Agreement between methods doesn't show that they're right.", "quantities": [{"quantity": "the free-energy barrier at 25 °C, in kJ/mol, as the largest rise from the separate reactants, their complex or an intermediate", "methods_and_checks": ["Each cluster is a free molecule, whose name gives the bond that breaks after a dash, or as atoms 1 and 2 of its SMILES, and one step's rate isn't a film's etch rate. The functionals' values are def2-TZVPD single points by PySCF 2.15.1, in SMD water unless another continuum is named, on B3LYP-D4's structures, which a learned potential proposed, and with B3LYP-D4's vibrations. Any CCSD(T) is Psi4 1.11's DLPNO, with MP2's correction to the basis limit and ωB97M-V's solvation. The separate reactants are the cluster alone, and the etchant with its waters, each at 1 mol/L but for water, which is pure. Every method's barrier is along the path whose top is the lowest found by ωB97M-V, though it may start from a minimum beside that path, and every method's highest free energy is on that same path, which needn't be the lowest by the other methods. These calculations missed their check against measurements. ωB97M-V's barriers are 13 kJ/mol (17%) off on average for molecules in water, and order 49 of 53 clearly different pairs rightly, but its differences are about as far off as the measured ones are large. Against films' etch rates it's 27 kJ/mol (30%) off for Si, Ge and their compounds, and 44 (54%) too low for metals' oxides. It orders only 24 of 35 clear pairs of films rightly, and wrongly makes nitride faster than silica in dilute HF, and Ge slower than Si in H₂O₂."], "members": [{"member": "Si(OSiH₃)₃–OSiH₃", "note": "Associative.", "ωB97M-V": 79.2, "PBE0-D3(BJ)": 85.6, "r²SCAN-D4": 74.1, "LC-ωPBE-D3(BJ)": 89.7, "ωB97M-V in C-PCM": 79.2}, {"member": "SiH(OSiH₃)₂–OSiH₃", "note": "Associative.", "ωB97M-V": 67.3, "PBE0-D3(BJ)": 71.3, "r²SCAN-D4": 61.3, "LC-ωPBE-D3(BJ)": 77.4, "ωB97M-V in C-PCM": 66.5}, {"member": "SiH₂(OSiH₃)–OSiH₃", "note": "Associative. Its record lists a doubt.", "ωB97M-V": 68.0, "PBE0-D3(BJ)": 67.0, "r²SCAN-D4": 60.6, "LC-ωPBE-D3(BJ)": 74.5, "CCSD(T)": 71.0, "ωB97M-V in C-PCM": 67.5}, {"member": "SiH₃–OSiH₃", "note": "Associative. Its record lists a doubt.", "ωB97M-V": 68.2, "PBE0-D3(BJ)": 66.7, "r²SCAN-D4": 61.4, "LC-ωPBE-D3(BJ)": 75.0, "CCSD(T)": 69.0, "ωB97M-V in C-PCM": 67.0}], "agreement": {"margin": 4.0, "all methods": {"on_each_member's_sign": {"agree": 4, "disagree": 0}, "on_each_pair's_order": {"agree": 3, "disagree": 0, "too_close_to_tell": 3}}, "PBE0-D3(BJ) against ωB97M-V": {"on_each_member's_sign": {"agree": 4, "disagree": 0}, "on_each_pair's_order": {"agree": 3, "disagree": 0, "too_close_to_tell": 3}, "mean_difference": 1.97, "mean_absolute_difference_as_percent_of_the_mean_size": 4.6, "mean_absolute_difference_in_changes_between_members_as_percent_of_their_mean_size": 79.9}, "r²SCAN-D4 against ωB97M-V": {"on_each_member's_sign": {"agree": 4, "disagree": 0}, "on_each_pair's_order": {"agree": 3, "disagree": 0, "too_close_to_tell": 3}, "mean_difference": -6.33, "mean_absolute_difference_as_percent_of_the_mean_size": 8.9, "mean_absolute_difference_in_changes_between_members_as_percent_of_their_mean_size": 21.4}, "LC-ωPBE-D3(BJ) against ωB97M-V": {"on_each_member's_sign": {"agree": 4, "disagree": 0}, "on_each_pair's_order": {"agree": 3, "disagree": 0, "too_close_to_tell": 3}, "mean_difference": 8.48, "mean_absolute_difference_as_percent_of_the_mean_size": 12.0, "mean_absolute_difference_in_changes_between_members_as_percent_of_their_mean_size": 42.6}, "ωB97M-V in C-PCM against ωB97M-V": {"on_each_member's_sign": {"agree": 4, "disagree": 0}, "on_each_pair's_order": {"agree": 3, "disagree": 0, "too_close_to_tell": 3}, "mean_difference": -0.625, "mean_absolute_difference_as_percent_of_the_mean_size": 0.9, "mean_absolute_difference_in_changes_between_members_as_percent_of_their_mean_size": 10.9}, "CCSD(T) against ωB97M-V": {"on_each_member's_sign": {"agree": 2, "disagree": 0}, "on_each_pair's_order": {"agree": 0, "disagree": 0, "too_close_to_tell": 1}, "mean_difference": 1.9, "mean_absolute_difference_as_percent_of_the_mean_size": 2.8, "mean_absolute_difference_in_changes_between_members_as_percent_of_their_mean_size": null}}}, {"quantity": "the path's highest free energy above the separate reactants at 25 °C, in kJ/mol", "methods_and_checks": ["Each cluster is a free molecule, whose name gives the bond that breaks after a dash, or as atoms 1 and 2 of its SMILES, and one step's rate isn't a film's etch rate. The functionals' values are def2-TZVPD single points by PySCF 2.15.1, in SMD water unless another continuum is named, on B3LYP-D4's structures, which a learned potential proposed, and with B3LYP-D4's vibrations. Any CCSD(T) is Psi4 1.11's DLPNO, with MP2's correction to the basis limit and ωB97M-V's solvation. The separate reactants are the cluster alone, and the etchant with its waters, each at 1 mol/L but for water, which is pure. Every method's barrier is along the path whose top is the lowest found by ωB97M-V, though it may start from a minimum beside that path, and every method's highest free energy is on that same path, which needn't be the lowest by the other methods. These calculations missed their check against measurements. ωB97M-V's barriers are 13 kJ/mol (17%) off on average for molecules in water, and order 49 of 53 clearly different pairs rightly, but its differences are about as far off as the measured ones are large. Against films' etch rates it's 27 kJ/mol (30%) off for Si, Ge and their compounds, and 44 (54%) too low for metals' oxides. It orders only 24 of 35 clear pairs of films rightly, and wrongly makes nitride faster than silica in dilute HF, and Ge slower than Si in H₂O₂."], "members": [{"member": "Si(OSiH₃)₃–OSiH₃", "ωB97M-V": 79.2, "PBE0-D3(BJ)": 85.6, "r²SCAN-D4": 74.1, "LC-ωPBE-D3(BJ)": 89.7, "ωB97M-V in C-PCM": 79.2}, {"member": "SiH(OSiH₃)₂–OSiH₃", "ωB97M-V": 67.3, "PBE0-D3(BJ)": 71.3, "r²SCAN-D4": 61.3, "LC-ωPBE-D3(BJ)": 77.4, "ωB97M-V in C-PCM": 66.5}, {"member": "SiH₂(OSiH₃)–OSiH₃", "ωB97M-V": 68.0, "PBE0-D3(BJ)": 67.0, "r²SCAN-D4": 60.6, "LC-ωPBE-D3(BJ)": 74.5, "CCSD(T)": 71.0, "ωB97M-V in C-PCM": 67.5}, {"member": "SiH₃–OSiH₃", "ωB97M-V": 68.2, "PBE0-D3(BJ)": 66.7, "r²SCAN-D4": 61.4, "LC-ωPBE-D3(BJ)": 75.0, "CCSD(T)": 69.0, "ωB97M-V in C-PCM": 67.0}], "agreement": {"margin": 4.0, "all methods": {"on_each_member's_sign": {"agree": 4, "disagree": 0}, "on_each_pair's_order": {"agree": 3, "disagree": 0, "too_close_to_tell": 3}}, "PBE0-D3(BJ) against ωB97M-V": {"on_each_member's_sign": {"agree": 4, "disagree": 0}, "on_each_pair's_order": {"agree": 3, "disagree": 0, "too_close_to_tell": 3}, "mean_difference": 1.97, "mean_absolute_difference_as_percent_of_the_mean_size": 4.6, "mean_absolute_difference_in_changes_between_members_as_percent_of_their_mean_size": 79.9}, "r²SCAN-D4 against ωB97M-V": {"on_each_member's_sign": {"agree": 4, "disagree": 0}, "on_each_pair's_order": {"agree": 3, "disagree": 0, "too_close_to_tell": 3}, "mean_difference": -6.33, "mean_absolute_difference_as_percent_of_the_mean_size": 8.9, "mean_absolute_difference_in_changes_between_members_as_percent_of_their_mean_size": 21.4}, "LC-ωPBE-D3(BJ) against ωB97M-V": {"on_each_member's_sign": {"agree": 4, "disagree": 0}, "on_each_pair's_order": {"agree": 3, "disagree": 0, "too_close_to_tell": 3}, "mean_difference": 8.48, "mean_absolute_difference_as_percent_of_the_mean_size": 12.0, "mean_absolute_difference_in_changes_between_members_as_percent_of_their_mean_size": 42.6}, "ωB97M-V in C-PCM against ωB97M-V": {"on_each_member's_sign": {"agree": 4, "disagree": 0}, "on_each_pair's_order": {"agree": 3, "disagree": 0, "too_close_to_tell": 3}, "mean_difference": -0.625, "mean_absolute_difference_as_percent_of_the_mean_size": 0.9, "mean_absolute_difference_in_changes_between_members_as_percent_of_their_mean_size": 10.9}, "CCSD(T) against ωB97M-V": {"on_each_member's_sign": {"agree": 2, "disagree": 0}, "on_each_pair's_order": {"agree": 0, "disagree": 0, "too_close_to_tell": 1}, "mean_difference": 1.9, "mean_absolute_difference_as_percent_of_the_mean_size": 2.8, "mean_absolute_difference_in_changes_between_members_as_percent_of_their_mean_size": null}}}]}